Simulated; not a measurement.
{"material": "F-43m ZnTe(110) on P2₁/c HfO₂(10-1)", "family": "junctions of semiconductors and insulators", "design": {"substrate": "HfO2", "film": "ZnTe", "fit": 1}, "method": "One abrupt interface between two stoichiometric slabs in vacuum, at 0 K, with the film strained to the substrate. Indices are on the axes of each space group's standard setting. Each crystal was relaxed beforehand in r²SCAN+rVV10 in VASP. The learned potential PET-MAD ranked its faces and endings, and with D3 chose the arrangement, and but for magnetic metals and some other magnets set the film's thinning and inner displacements and each slab's far face, which DFT holds as they are. r²SCAN+rVV10 in our DFT code (PAW, 480 eV, dipole correction) relaxed up to 6 Å on each side of the interface, and the same atoms of each slab alone, for up to three pairs of endings. The values are those of the pair with the highest work of separation less the cost of its two cuts, which is the potential's less what the bare slabs gain in DFT. Band edges are those of the unstrained bulk crystals in HSE06, plus any spin–orbit shift from r²SCAN in VASP, lined up by the atoms' potentials in each slab's middle, and followed to the interface along any field there.", "check_against_measurements": {"summary": "The valence offsets were compared with published measurements on 103 pairs, whatever face was measured, and the conduction offsets on 40, many of them derived from measured gaps. They were 0.91 and 0.93 eV off (root mean square). Half of the valence offsets were within 0.38 eV, but 19 missed by over 1 eV, and the worst by 3.9 eV. Sorted afterwards, those with a face that is said to be made neutral by a partly filled plane, or with a warning of a field, did no better than predicting no change, and those with a gap of over 6 eV were about 1.2 eV off. The work and the dipole are unchecked. About a fifth of the library was added after this comparison: most of its magnets, ordered alloys and semimetals, every crystal of over 24 atoms, and those with Pr, Nd or a noble gas.", "properties": {"valence offset": {"bar": "missed, with a mean error in a change of 0.92 eV, against a bar of 0.35 and 1.76 for predicting no change", "least_change_taken_as_resolved": "0.95 eV"}, "conduction offset": {"bar": "missed, with a mean error in a change of 0.70 eV, against a bar of 0.35 and 1.42 for predicting no change", "least_change_taken_as_resolved": "0.95 eV"}}}, "known_limit": "Our DFT code often warns that a k-mesh, which is shifted off Γ, lacks the crystal's symmetry. For 107 bulk crystals with that warning, the HSE06 gaps were within 0.1 eV of VASP's. Its effect on the slabs is untested.", "warnings": ["Nothing tests how far the two crystals would react in time, or whether this interface could be grown. Other faces, endings or oxygen contents can give very different values."], "caution": "Some of these results are doubtful; see the notes after them.", "substrate": {"formula": "HfO2", "space_group": "P2_1/c", "lattice_lengths_A": [5.093, 5.17, 5.267], "face": "(10-1)", "cells_in_the_ending": 1, "outer_planes_before_relaxing": "O, HfO at 0.7 Å, HfO at 1.1 Å, O₂ at 1.9 Å (the cut goes through a plane of O₂, and leaves it partly filled, with O)", "on_the_relaxed_bare_face": "each element's outermost atom lies at a depth of 0.0 Å for O and 1.0 Å for Hf", "hse06_gap_eV": 5.67, "r2scan_rvv10_gap_without_spin_orbit_coupling_eV": 4.57, "spin_orbit_coupling_included": true, "bare_ionisation_energy_eV": 7.57, "bare_electron_affinity_eV": 1.91}, "film": {"formula": "ZnTe", "space_group": "F-43m", "lattice_lengths_A": [6.085, 6.085, 6.085], "face": "(110)", "cells_in_the_ending": 1, "outer_planes_before_relaxing": "ZnTe, ZnTe at 2.2 Å", "on_the_relaxed_bare_face": "each element's outermost atom lies at a depth of 0.0 Å for Te and 0.8 Å for Zn", "note": "The lattice lengths are the unstrained crystal's, and the bare levels the strained film's.", "hse06_gap_eV": 2.03, "r2scan_rvv10_gap_without_spin_orbit_coupling_eV": 1.83, "spin_orbit_coupling_included": true, "bare_ionisation_energy_eV": 5.36, "bare_electron_affinity_eV": 3.33}, "fit": "4 cells of ZnTe(110) on 3 of HfO₂(10-1), with [1-10] along [111], in 103.9 Å² and 252 atoms; the film is strained by +4.1% and −4.6% in the plane and +0.0% along its normal", "values": {"valence_offset_eV": 2.33, "conduction_offset_eV": -1.3, "work_of_separation_J_per_m2": 0.49, "shortest_distance_across_A": 1.94, "interface_dipole_eV": 0.12, "alignment": "straddling (type I), with the lower conduction edge in ZnTe and the higher valence edge in ZnTe"}, "standard_errors": {}, "definitions": {"valence_offset_eV": "The film's valence edge less the substrate's.", "conduction_offset_eV": "The film's conduction edge less the substrate's.", "work_of_separation_J_per_m2": "The energy to part the interface into two relaxed slabs, with the film still strained.", "shortest_distance_across_A": "The shortest distance between an atom of the substrate and one of the film.", "interface_dipole_eV": "How far joining raises the film's levels against the substrate's, from where a common vacuum level puts them."}, "search": ["the learned potential PET-MAD, with D3's dispersion, relaxed 32 placings, and has a work of separation of 0.48 J/m² for this one", "HfO₂ ends, before relaxing and in one cell of its face, in O, HfO at 0.7 Å, HfO at 1.1 Å, O₂ at 1.9 Å (the cut goes through a plane of O₂, and leaves it partly filled, with O)", "ZnTe ends, before relaxing and in one cell of its face, in ZnTe, ZnTe at 2.2 Å"], "other_endings": [], "bonding": "shortest distance across 1.94 Å (Zn–O, the film's atom first); contacts within 1.17 times their covalent radii and 0.7 Å of both atoms' shortest: Zn–O 1.9 per nm² at 1.94–1.97 Å, Te–Hf 2.9 per nm² at 3.07–3.28 Å", "structure": {"cell_A": [[5.17, 6.701, 0.0], [-10.341, 6.701, 0.0], [0.0, 0.0, 53.76]], "symbols": "O Hf O O Hf O O Hf O O Hf O O Hf O O Hf O O Hf O O Hf O O Hf O O Hf O O Hf O O Hf O O Hf O O Hf O O Hf O O Hf O O Hf O O Hf O O Hf O O Hf O O Hf O O Hf O O Hf O O Hf O O Hf O O Hf O O Hf O O Hf O O Hf O O Hf O O Hf O O Hf O O Hf O O Hf O O Hf O O Hf O O Hf O O Hf O O Hf O O Hf O O Hf O O Hf O O Hf O O Hf O O Hf O O Hf O O Hf O O Hf O O Hf O O Hf O O Hf O O Hf O O Hf O O Hf O O Hf O O Hf O O Hf O O Hf O O Hf O O Hf O Zn Te Zn Te Zn Te Zn Te Zn Te Zn Te Zn Te Zn Te Zn Te Zn Te Zn Te Zn Te Zn Te Zn Te Zn Te Zn Te Zn Te Zn Te Zn Te Zn Te Zn Te Zn Te Zn Te Zn Te Zn Te Zn Te Zn Te Zn Te Zn Te Zn Te Zn Te Zn Te Zn Te Zn Te Zn Te Zn Te", "substrate_atoms": 180, "positions_from_the_learned_potential_A": [[-5.58, 5.87, 7.35], [-0.17, 7.64, 8.29], [-1.22, 9.59, 8.26], [-3.94, 9.25, 8.48], [-5.08, 11.1, 8.67], [-9.37, 6.37, 9.31], [-1.67, 7.42, 9.52], [-2.43, 9.39, 9.96], [-6.49, 4.68, 10.16], [-3.84, 10.91, 10.5], [-7.96, 6.15, 10.71], [-3.46, 8.09, 11.24], [-0.88, 9.22, 11.44], [-5.39, 4.4, 12.08], [-6.41, 6.39, 12.23], [-9.09, 5.92, 12.5], [-4.96, 7.92, 12.61], [-4.32, 9.84, 13.27], [-1.74, 10.94, 13.43], [-7.54, 6.17, 14.07], [-1.33, 8.15, 14.21], [-3.84, 7.67, 14.47], [-2.8, 9.64, 14.61], [-3.43, 11.58, 15.25], [-6.02, 5.98, 15.41], [-0.21, 7.91, 16.04], [-1.25, 9.89, 16.18], [-3.92, 9.41, 16.44], [-4.96, 11.38, 16.59], [-9.49, 6.62, 17.22], [-1.74, 7.72, 17.38], [-2.37, 9.66, 18.02], [-6.5, 4.93, 18.16], [-3.84, 11.15, 18.42], [-7.97, 6.43, 18.56], [-3.43, 8.36, 19.19], [-0.85, 9.46, 19.36], [-5.38, 4.7, 19.99], [-6.42, 6.67, 20.13], [-9.09, 6.19, 20.39], [-4.96, 8.17, 20.53], [-4.32, 10.11, 21.17], [-6.91, 4.5, 21.33], [-7.54, 6.41, 21.99], [-1.34, 8.41, 22.11], [-3.85, 7.92, 22.38], [-2.81, 9.91, 22.5], [-3.44, 11.8, 23.14], [-6.06, 6.25, 23.43], [-0.21, 8.19, 23.94], [-1.24, 10.12, 24.1], [-3.9, 9.62, 24.37], [-5.03, 11.61, 24.51], [-4.25, 6.91, 25.2], [-1.63, 7.99, 25.42], [-2.46, 9.98, 25.87], [-6.55, 5.05, 26.14], [-3.85, 11.4, 26.18], [-8.1, 6.68, 26.38], [-3.07, 8.66, 27.37], [-5.58, 12.57, 7.35], [-5.34, 7.64, 8.29], [-6.39, 9.59, 8.26], [1.23, 2.55, 8.48], [0.09, 4.4, 8.67], [0.97, 6.37, 9.31], [-6.84, 7.42, 9.52], [-7.6, 9.39, 9.96], [-6.49, 11.38, 10.16], [1.33, 4.21, 10.5], [2.38, 6.15, 10.71], [-8.63, 8.09, 11.24], [-6.05, 9.22, 11.44], [-5.39, 11.1, 12.08], [3.93, 6.39, 12.23], [1.25, 5.92, 12.5], [0.21, 1.22, 12.61], [0.85, 3.14, 13.27], [-6.91, 10.94, 13.43], [2.8, 6.17, 14.07], [-6.5, 8.15, 14.21], [-9.01, 7.67, 14.47], [-7.97, 9.64, 14.61], [1.74, 4.88, 15.25], [4.32, 5.98, 15.41], [-5.38, 7.91, 16.04], [-6.42, 9.89, 16.18], [1.25, 2.71, 16.44], [0.21, 4.68, 16.59], [0.85, 6.62, 17.22], [-6.91, 7.72, 17.38], [-7.54, 9.66, 18.02], [-6.5, 11.63, 18.16], [1.33, 4.45, 18.42], [2.37, 6.43, 18.56], [-8.6, 8.36, 19.19], [-6.02, 9.46, 19.36], [-5.38, 11.4, 19.99], [3.92, 6.67, 20.13], [1.25, 6.19, 20.39], [0.21, 1.47, 20.53], [0.85, 3.4, 21.17], [3.43, 4.5, 21.33], [2.8, 6.45, 21.97], [-6.5, 8.4, 22.14], [-8.99, 7.95, 22.36], [2.38, 3.24, 22.52], [1.75, 5.16, 23.18], [4.37, 6.23, 23.22], [-5.41, 8.16, 23.98], [-6.45, 10.08, 24.14], [1.28, 2.97, 24.4], [0.24, 5.0, 24.61], [-9.48, 6.88, 25.0], [-6.77, 7.95, 25.49], [-7.72, 9.87, 26.0], [3.85, 5.23, 26.02], [1.41, 4.8, 26.35], [2.54, 6.7, 26.27], [-8.73, 8.5, 27.0], [-0.41, 5.87, 7.35], [-0.17, 0.94, 8.29], [-1.22, 2.89, 8.26], [1.23, 9.25, 8.48], [-5.08, 4.4, 8.67], [-4.2, 6.37, 9.31], [3.5, 7.42, 9.52], [-2.43, 2.69, 9.96], [-1.32, 4.68, 10.16], [-3.84, 4.21, 10.5], [-2.79, 6.15, 10.71], [1.71, 8.09, 11.24], [-0.88, 2.51, 11.44], [-0.22, 4.4, 12.08], [-1.24, 6.39, 12.23], [-3.92, 5.92, 12.5], [0.21, 7.92, 12.61], [-4.32, 3.14, 13.27], [-1.74, 4.24, 13.43], [-2.37, 6.17, 14.07], [-1.33, 1.45, 14.21], [1.33, 7.67, 14.47], [-2.8, 2.94, 14.61], [-3.43, 4.88, 15.25], [-0.85, 5.98, 15.41], [-0.21, 1.21, 16.04], [-1.25, 3.19, 16.18], [-3.92, 2.71, 16.44], [-4.96, 4.68, 16.59], [-4.32, 6.62, 17.22], [3.43, 7.72, 17.38], [-2.37, 2.96, 18.02], [-1.33, 4.93, 18.16], [-3.84, 4.45, 18.42], [-2.8, 6.43, 18.56], [1.74, 8.36, 19.19], [-0.85, 2.76, 19.36], [-0.21, 4.7, 19.99], [-1.25, 6.67, 20.13], [-3.92, 6.19, 20.39], [0.21, 8.17, 20.53], [-4.32, 3.4, 21.17], [-1.74, 4.5, 21.33], [-2.38, 6.42, 22.0], [-1.34, 1.74, 22.07], [1.32, 7.96, 22.39], [-2.82, 3.24, 22.51], [-3.46, 5.14, 23.19], [-0.85, 6.27, 23.37], [-0.19, 1.49, 23.84], [-1.19, 3.47, 24.06], [-3.91, 2.99, 24.43], [-5.0, 4.96, 24.68], [0.88, 6.96, 25.2], [-1.85, 1.25, 24.97], [-2.36, 3.32, 25.8], [-1.34, 5.15, 25.99], [-3.75, 4.71, 26.34], [-2.73, 6.66, 26.44], [-2.19, 1.89, 27.29], [0.52, 6.51, 45.66], [-4.34, 12.29, 46.41], [4.82, 6.25, 44.15], [2.25, 5.5, 44.03], [-4.26, 9.61, 41.89], [-4.24, 12.21, 41.93], [4.79, 6.26, 39.77], [2.24, 5.5, 39.77], [0.91, 6.26, 37.61], [-4.22, 12.2, 37.61], [4.79, 6.26, 35.46], [2.24, 5.5, 35.46], [0.99, 6.27, 33.29], [-4.27, 12.22, 33.31], [-5.44, 13.02, 31.07], [2.27, 5.56, 31.07], [0.36, 6.47, 29.56], [-3.93, 12.23, 29.07], [-4.65, 9.86, 45.66], [0.83, 8.94, 46.41], [-0.35, 9.6, 44.15], [-2.92, 8.85, 44.03], [0.91, 6.26, 41.89], [0.93, 8.86, 41.93], [-0.38, 9.61, 39.77], [-2.93, 8.85, 39.77], [-4.26, 9.61, 37.61], [0.95, 8.85, 37.61], [-0.38, 9.61, 35.46], [-2.93, 8.85, 35.46], [-4.35, 9.62, 33.36], [1.01, 8.87, 33.34], [-0.46, 9.59, 31.29], [-2.94, 8.84, 31.31], [-3.83, 9.5, 28.95], [0.37, 8.94, 28.94], [-2.07, 3.16, 45.66], [-6.93, 8.94, 46.41], [2.23, 2.9, 44.15], [-0.34, 2.15, 44.03], [-6.85, 6.26, 41.89], [-6.82, 8.86, 41.93], [2.21, 2.91, 39.77], [-0.35, 2.15, 39.77], [-1.67, 2.91, 37.61], [-6.81, 8.85, 37.61], [2.21, 2.91, 35.46], [-0.35, 2.15, 35.46], [-1.58, 2.88, 33.24], [-6.9, 8.88, 33.25], [2.27, 2.96, 30.95], [-0.37, 2.2, 30.96], [-2.23, 2.71, 29.08], [-6.43, 9.13, 28.89], [-7.24, 6.51, 45.66], [-1.76, 5.59, 46.41], [-2.94, 6.25, 44.15], [-5.51, 5.5, 44.03], [-1.68, 2.91, 41.89], [-1.65, 5.51, 41.93], [-2.96, 6.26, 39.77], [-5.52, 5.5, 39.77], [-6.84, 6.26, 37.61], [-1.64, 5.5, 37.61], [-2.96, 6.26, 35.46], [-5.52, 5.5, 35.46], [-6.9, 6.29, 33.37], [-1.55, 5.48, 33.38], [-2.95, 6.26, 31.34], [-5.45, 5.5, 31.33], [-6.91, 6.72, 29.63], [-1.92, 5.4, 29.12]], "relaxed_positions_A": [[-5.58, 5.87, 7.35], [-0.17, 7.64, 8.29], [-1.22, 9.59, 8.26], [-3.94, 9.25, 8.48], [-5.08, 11.1, 8.67], [-9.37, 6.37, 9.31], [-1.67, 7.42, 9.52], [-2.43, 9.39, 9.96], [-6.49, 4.68, 10.16], [-3.84, 10.91, 10.5], [-7.96, 6.15, 10.71], [-3.46, 8.09, 11.24], [-0.88, 9.22, 11.44], [-5.39, 4.4, 12.08], [-6.41, 6.39, 12.23], [-9.09, 5.92, 12.5], [-4.96, 7.92, 12.61], [-4.32, 9.84, 13.27], [-1.74, 10.94, 13.43], [-7.54, 6.17, 14.07], [-1.33, 8.15, 14.21], [-3.84, 7.67, 14.47], [-2.8, 9.64, 14.61], [-3.43, 11.58, 15.25], [-6.02, 5.98, 15.41], [-0.21, 7.91, 16.04], [-1.25, 9.89, 16.18], [-3.92, 9.41, 16.44], [-4.96, 11.38, 16.59], [-9.49, 6.62, 17.22], [-1.74, 7.72, 17.38], [-2.37, 9.66, 18.02], [-6.5, 4.93, 18.16], [-3.84, 11.15, 18.42], [-7.97, 6.43, 18.56], [-3.43, 8.36, 19.19], [-0.85, 9.46, 19.36], [-5.38, 4.7, 19.99], [-6.42, 6.67, 20.13], [-9.09, 6.19, 20.39], [-4.96, 8.17, 20.53], [-4.32, 10.11, 21.17], [-6.91, 4.5, 21.33], [-7.54, 6.41, 21.99], [-1.34, 8.41, 22.11], [-3.84, 7.92, 22.38], [-2.8, 9.91, 22.5], [-3.43, 11.81, 23.14], [-6.06, 6.25, 23.41], [-0.21, 8.19, 23.93], [-1.24, 10.13, 24.09], [-3.9, 9.63, 24.36], [-5.03, 11.62, 24.5], [-4.26, 6.92, 25.19], [-1.65, 7.99, 25.39], [-2.46, 9.99, 25.87], [-6.54, 5.06, 26.13], [-3.84, 11.42, 26.16], [-8.11, 6.69, 26.36], [-3.07, 8.66, 27.35], [-5.58, 12.57, 7.35], [-5.34, 7.64, 8.29], [-6.39, 9.59, 8.26], [1.23, 2.55, 8.48], [0.09, 4.4, 8.67], [0.97, 6.37, 9.31], [-6.84, 7.42, 9.52], [-7.6, 9.39, 9.96], [-6.49, 11.38, 10.16], [1.33, 4.21, 10.5], [2.38, 6.15, 10.71], [-8.63, 8.09, 11.24], [-6.05, 9.22, 11.44], [-5.39, 11.1, 12.08], [3.93, 6.39, 12.23], [1.25, 5.92, 12.5], [0.21, 1.22, 12.61], [0.85, 3.14, 13.27], [-6.91, 10.94, 13.43], [2.8, 6.17, 14.07], [-6.5, 8.15, 14.21], [-9.01, 7.67, 14.47], [-7.97, 9.64, 14.61], [1.74, 4.88, 15.25], [4.32, 5.98, 15.41], [-5.38, 7.91, 16.04], [-6.42, 9.89, 16.18], [1.25, 2.71, 16.44], [0.21, 4.68, 16.59], [0.85, 6.62, 17.22], [-6.91, 7.72, 17.38], [-7.54, 9.66, 18.02], [-6.5, 11.63, 18.16], [1.33, 4.45, 18.42], [2.37, 6.43, 18.56], [-8.6, 8.36, 19.19], [-6.02, 9.46, 19.36], [-5.38, 11.4, 19.99], [3.92, 6.67, 20.13], [1.25, 6.19, 20.39], [0.21, 1.47, 20.53], [0.85, 3.4, 21.17], [3.43, 4.5, 21.33], [2.8, 6.45, 21.97], [-6.5, 8.41, 22.13], [-8.99, 7.96, 22.35], [2.39, 3.24, 22.51], [1.76, 5.17, 23.18], [4.38, 6.24, 23.2], [-5.4, 8.16, 23.97], [-6.45, 10.08, 24.13], [1.27, 2.98, 24.39], [0.24, 5.0, 24.61], [-9.48, 6.89, 24.98], [-6.78, 7.96, 25.47], [-7.73, 9.87, 25.99], [3.85, 5.24, 25.99], [1.42, 4.81, 26.34], [2.55, 6.71, 26.27], [-8.74, 8.5, 26.98], [-0.41, 5.87, 7.35], [-0.17, 0.94, 8.29], [-1.22, 2.89, 8.26], [1.23, 9.25, 8.48], [-5.08, 4.4, 8.67], [-4.2, 6.37, 9.31], [3.5, 7.42, 9.52], [-2.43, 2.69, 9.96], [-1.32, 4.68, 10.16], [-3.84, 4.21, 10.5], [-2.79, 6.15, 10.71], [1.71, 8.09, 11.24], [-0.88, 2.51, 11.44], [-0.22, 4.4, 12.08], [-1.24, 6.39, 12.23], [-3.92, 5.92, 12.5], [0.21, 7.92, 12.61], [-4.32, 3.14, 13.27], [-1.74, 4.24, 13.43], [-2.37, 6.17, 14.07], [-1.33, 1.45, 14.21], [1.33, 7.67, 14.47], [-2.8, 2.94, 14.61], [-3.43, 4.88, 15.25], [-0.85, 5.98, 15.41], [-0.21, 1.21, 16.04], [-1.25, 3.19, 16.18], [-3.92, 2.71, 16.44], [-4.96, 4.68, 16.59], [-4.32, 6.62, 17.22], [3.43, 7.72, 17.38], [-2.37, 2.96, 18.02], [-1.33, 4.93, 18.16], [-3.84, 4.45, 18.42], [-2.8, 6.43, 18.56], [1.74, 8.36, 19.19], [-0.85, 2.76, 19.36], [-0.21, 4.7, 19.99], [-1.25, 6.67, 20.13], [-3.92, 6.19, 20.39], [0.21, 8.17, 20.53], [-4.32, 3.4, 21.17], [-1.74, 4.5, 21.33], [-2.38, 6.43, 22.0], [-1.34, 1.75, 22.06], [1.33, 7.96, 22.39], [-2.81, 3.24, 22.51], [-3.45, 5.14, 23.19], [-0.84, 6.27, 23.35], [-0.2, 1.49, 23.83], [-1.19, 3.47, 24.06], [-3.91, 2.99, 24.43], [-5.01, 4.96, 24.67], [0.88, 6.97, 25.19], [-1.85, 1.25, 24.95], [-2.37, 3.32, 25.8], [-1.35, 5.16, 25.97], [-3.75, 4.72, 26.33], [-2.74, 6.67, 26.43], [-2.22, 1.9, 27.28], [0.52, 6.52, 45.68], [-4.35, 12.3, 46.43], [4.82, 6.26, 44.17], [2.25, 5.51, 44.05], [-4.27, 9.62, 41.91], [-4.24, 12.22, 41.95], [4.79, 6.27, 39.79], [2.24, 5.51, 39.79], [0.91, 6.27, 37.63], [-4.23, 12.21, 37.63], [4.79, 6.27, 35.48], [2.24, 5.51, 35.48], [0.98, 6.27, 33.3], [-4.27, 12.21, 33.33], [-5.42, 13.03, 31.09], [2.28, 5.56, 31.07], [0.36, 6.47, 29.57], [-3.94, 12.21, 29.05], [-4.65, 9.87, 45.68], [0.82, 8.95, 46.43], [-0.35, 9.61, 44.17], [-2.92, 8.86, 44.05], [0.9, 6.27, 41.91], [0.93, 8.87, 41.95], [-0.38, 9.62, 39.79], [-2.93, 8.86, 39.79], [-4.26, 9.62, 37.63], [0.94, 8.86, 37.63], [-0.38, 9.62, 35.48], [-2.93, 8.86, 35.48], [-4.37, 9.61, 33.37], [1.02, 8.87, 33.36], [-0.46, 9.58, 31.32], [-2.95, 8.84, 31.32], [-3.81, 9.49, 28.94], [0.35, 8.93, 28.95], [-2.07, 3.17, 45.68], [-6.93, 8.95, 46.43], [2.23, 2.91, 44.17], [-0.34, 2.16, 44.05], [-6.85, 6.27, 41.91], [-6.82, 8.87, 41.95], [2.21, 2.92, 39.79], [-0.35, 2.16, 39.79], [-1.67, 2.92, 37.63], [-6.81, 8.86, 37.63], [2.21, 2.92, 35.48], [-0.35, 2.16, 35.48], [-1.57, 2.88, 33.24], [-6.92, 8.89, 33.26], [2.27, 2.95, 30.94], [-0.37, 2.2, 30.95], [-2.24, 2.7, 29.08], [-6.42, 9.1, 28.89], [-7.24, 6.52, 45.68], [-1.76, 5.6, 46.43], [-2.94, 6.26, 44.17], [-5.51, 5.51, 44.05], [-1.68, 2.92, 41.91], [-1.65, 5.52, 41.95], [-2.96, 6.27, 39.79], [-5.52, 5.51, 39.79], [-6.84, 6.27, 37.63], [-1.64, 5.51, 37.63], [-2.96, 6.27, 35.48], [-5.52, 5.51, 35.48], [-6.9, 6.29, 33.39], [-1.55, 5.48, 33.39], [-2.94, 6.26, 31.34], [-5.45, 5.49, 31.35], [-6.9, 6.69, 29.62], [-1.92, 5.39, 29.1]], "largest_force_eV_per_A": 0.045}, "notes_on_the_results": {"warnings": ["HfO₂'s bare levels, and so the dipole, are those of its partly filled plane, and may be far from a real surface's. So may the line-up, where the crystals hardly bond.", "The joined cell has rearranged, moving an atom of O in HfO₂ by 1.2 Å, and another search could end elsewhere."]}, "run_times": ["structure search with the learned potential PET-MAD and D3 (252 atoms): 345 s on 16 vCPUs (Intel Xeon).", "r²SCAN+rVV10 potentials and edges of a bulk crystal in our DFT code, 2 runs (2 to 12 atoms): 4 to 13 s each on 16 vCPUs (AMD EPYC).", "HSE06 band edges of a bulk crystal in our DFT code, 2 runs (2 to 12 atoms): 9 to 26 s each on 16 vCPUs (AMD EPYC, Intel Xeon).", "r²SCAN+rVV10 relaxation of a slab in our DFT code, 3 runs (72 to 252 atoms): 54 to 1,044 s each on 16 vCPUs (AMD EPYC).", "r²SCAN+rVV10 single point of a slab in our DFT code (252 atoms): 367 s on 60 vCPUs (AMD EPYC).", "r²SCAN+rVV10 single point of a slab in our DFT code, 2 runs (72 to 180 atoms): 64 to 206 s each on 16 vCPUs (AMD EPYC)."]}